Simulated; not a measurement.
{"formula": "La6TcI10", "space_group": "P-1", "property": "Bader charges", "method": {"name": "r²SCAN+rVV10, with Bader's analysis of the density", "program": "our DFT code", "known_error": "In our tests on over 100 crystals, our DFT code's and VASP's mean charges of an element differed by 0.01 e in the median, and by about 0.3 e at most, in perchlorates, where our DFT code's match a calculation with all the electrons."}, "notes": ["Sites are numbered by element in the order of the structure's list, and are given only where an element's atoms differ by 0.05 e or more.", "A Bader charge is not an oxidation state: in a salt it's usually smaller, and in an alloy it also counts how the atoms share the space.", "Our own script averages the atoms' charges, and gives any maximum of the density on a bond between two like atoms of a non-metal or metalloid to those atoms.", "The values leave out spin–orbit coupling.", "The remaining notes are on the crystal's structure and ground state.", "r²SCAN+rVV10 can choose the wrong magnetic order, or give one to a crystal that really has none."], "caution": "The crystal's structure or ground state is in some doubt; see the notes after the results.", "structure": {"cell": {"a": 8.004, "b": 9.991, "c": 10.017, "alpha": 108.56, "beta": 106.17, "gamma": 97.52}, "sites": [["La", "2i", 0.0231, 0.9086, 0.7053], ["La", "2i", 0.1145, 0.7537, 0.037], ["La", "2i", 0.3617, 0.1741, 0.1348], ["Tc", "1a", 0, 0, 0], ["I", "2i", 0.0904, 0.8146, 0.3691], ["I", "2i", 0.1967, 0.6346, 0.7248], ["I", "2i", 0.277, 0.4665, 0.0885], ["I", "2i", 0.3764, 0.2794, 0.4719], ["I", "2i", 0.4491, 0.0924, 0.8125]], "relaxed_in": "r²SCAN+rVV10", "starting_structure": "a guess, made by putting other elements into another crystal's structure, and relaxing or resizing it with learned potentials"}, "values": {"mean_charges_e": {"La": 1.51, "Tc": -2.21, "I": -0.69}, "charges_of_unlike_sites_e": {"I1": -0.7, "I2": -0.68, "I3": -0.69, "I4": -0.65, "I5": -0.71}, "mean_basin_volumes_Å3": {"La": 24.9, "Tc": 36.5, "I": 51.3}}, "ground_state": {"method": "r²SCAN+rVV10", "program": "our DFT code", "energy_above_hull_meV_per_atom": 4, "magnetic_order": "antiferromagnetic"}, "notes_on_the_results": {"notes": ["The remaining notes are on the crystal's structure and ground state.", "The crystal's relaxation began in space group P1 with 17 atoms in the primitive cell, and ended within 0.03 Å of the higher symmetry of space group P-1.", "Where a spin is spread over several atoms, as here, the gap in r²SCAN+rVV10 was typically about half of HSE06's in our tests."]}, "run_times": {"this_property": ["Our DFT code, r²SCAN+rVV10 single point with Bader charges (34 atoms, 40 k-points, spin-polarised): 14 min on 16 vCPUs (Intel Xeon)."]}}